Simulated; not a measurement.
{"material": "Fm-3m CaSe(100) on F-43m AlSb(110)", "family": "junctions of semiconductors and insulators", "design": {"substrate": "AlSb", "film": "CaSe", "fit": 1}, "method": "One abrupt interface between two stoichiometric slabs in vacuum, at 0 K, with the film strained to the substrate. Indices are on the axes of each space group's standard setting. Each crystal was relaxed beforehand in r²SCAN+rVV10 in VASP. The learned potential PET-MAD ranked its faces and endings, and with D3 chose the arrangement, and but for magnetic metals and some other magnets set the film's thinning and inner displacements and each slab's far face, which DFT holds as they are. r²SCAN+rVV10 in our DFT code (PAW, 480 eV, dipole correction) relaxed up to 6 Å on each side of the interface, and the same atoms of each slab alone, for up to three pairs of endings. The values are those of the pair with the highest work of separation less the cost of its two cuts, which is the potential's less what the bare slabs gain in DFT. Band edges are those of the unstrained bulk crystals in HSE06, plus any spin–orbit shift from r²SCAN in VASP, lined up by the atoms' potentials in each slab's middle, and followed to the interface along any field there.", "check_against_measurements": {"summary": "The valence offsets were compared with published measurements on 103 pairs, whatever face was measured, and the conduction offsets on 40, many of them derived from measured gaps. They were 0.91 and 0.93 eV off (root mean square). Half of the valence offsets were within 0.38 eV, but 19 missed by over 1 eV, and the worst by 3.9 eV. Sorted afterwards, those with a face that is said to be made neutral by a partly filled plane, or with a warning of a field, did no better than predicting no change, and those with a gap of over 6 eV were about 1.2 eV off. The work and the dipole are unchecked. About a fifth of the library was added after this comparison: most of its magnets, ordered alloys and semimetals, every crystal of over 24 atoms, and those with Pr, Nd or a noble gas.", "properties": {"valence offset": {"bar": "missed, with a mean error in a change of 0.92 eV, against a bar of 0.35 and 1.76 for predicting no change", "least_change_taken_as_resolved": "0.95 eV"}, "conduction offset": {"bar": "missed, with a mean error in a change of 0.70 eV, against a bar of 0.35 and 1.42 for predicting no change", "least_change_taken_as_resolved": "0.95 eV"}}}, "known_limit": "Our DFT code often warns that a k-mesh, which is shifted off Γ, lacks the crystal's symmetry. For 107 bulk crystals with that warning, the HSE06 gaps were within 0.1 eV of VASP's. Its effect on the slabs is untested.", "warnings": ["Nothing tests how far the two crystals would react in time, or whether this interface could be grown. Other faces, endings or oxygen contents can give very different values."], "substrate": {"formula": "AlSb", "space_group": "F-43m", "lattice_lengths_A": [6.165, 6.165, 6.165], "face": "(110)", "cells_in_the_ending": 1, "outer_planes_before_relaxing": "AlSb, AlSb at 2.2 Å", "on_the_relaxed_bare_face": "each element's outermost atom lies at a depth of 0.0 Å for Sb and 0.8 Å for Al", "hse06_gap_eV": 1.55, "r2scan_rvv10_gap_without_spin_orbit_coupling_eV": 1.45, "spin_orbit_coupling_included": true, "bare_ionisation_energy_eV": 5.07, "bare_electron_affinity_eV": 3.52}, "film": {"formula": "CaSe", "space_group": "Fm-3m", "lattice_lengths_A": [5.92, 5.92, 5.92], "face": "(100)", "cells_in_the_ending": 1, "outer_planes_before_relaxing": "CaSe, CaSe at 3.0 Å", "on_the_relaxed_bare_face": "each element's outermost atom lies at a depth of 0.0 Å for Se and 0.1 Å for Ca", "note": "The lattice lengths are the unstrained crystal's, and the bare levels the strained film's.", "hse06_gap_eV": 2.85, "r2scan_rvv10_gap_without_spin_orbit_coupling_eV": 2.46, "spin_orbit_coupling_included": true, "bare_ionisation_energy_eV": 5.04, "bare_electron_affinity_eV": 2.19}, "fit": "3 cells of CaSe(100) on 2 of AlSb(110), with [011] along [1-10], in 53.8 Å² and 86 atoms; the film is strained by +4.1% and −1.8% in the plane and −0.3% along its normal", "values": {"valence_offset_eV": -1.19, "conduction_offset_eV": 0.1, "work_of_separation_J_per_m2": 0.52, "shortest_distance_across_A": 2.53, "interface_dipole_eV": -1.22, "alignment": "between types I and II, as the two conduction edges are nearly level"}, "standard_errors": {}, "definitions": {"valence_offset_eV": "The film's valence edge less the substrate's.", "conduction_offset_eV": "The film's conduction edge less the substrate's.", "work_of_separation_J_per_m2": "The energy to part the interface into two relaxed slabs, with the film still strained.", "shortest_distance_across_A": "The shortest distance between an atom of the substrate and one of the film.", "interface_dipole_eV": "How far joining raises the film's levels against the substrate's, from where a common vacuum level puts them."}, "search": ["the learned potential PET-MAD, with D3's dispersion, relaxed 32 placings, and has a work of separation of 0.52 J/m² for this one", "AlSb ends, before relaxing and in one cell of its face, in AlSb, AlSb at 2.2 Å", "CaSe ends, before relaxing and in one cell of its face, in CaSe, CaSe at 3.0 Å"], "other_endings": [], "bonding": "shortest distance across 2.53 Å (Se–Al, the film's atom first); contacts within 1.17 times their covalent radii and 0.7 Å of both atoms' shortest: Se–Al 1.9 per nm² at 2.53 Å, Ca–Sb 5.6 per nm² at 3.05–3.51 Å", "structure": {"cell_A": [[4.359, 0.0, 0.0], [0.0, 12.33, 0.0], [0.0, 0.0, 56.0]], "symbols": "Al Sb Al Sb Al Sb Al Sb Al Sb Al Sb Al Sb Al Sb Al Sb Al Sb Al Sb Al Sb Al Sb Al Sb Al Sb Al Sb Al Sb Al Sb Al Sb Al Sb Al Sb Al Sb Ca Se Ca Se Ca Se Ca Se Ca Se Ca Se Ca Se Ca Se Ca Se Ca Se Ca Se Ca Se Ca Se Ca Se Ca Se Ca Se Ca Se Ca Se Ca Se Ca Se Ca Se", "substrate_atoms": 44, "positions_from_the_learned_potential_A": [[4.35, 0.49, 7.45], [2.18, 1.73, 6.64], [2.18, 3.06, 8.97], [0.0, 4.61, 9.11], [4.36, 0.02, 11.27], [2.18, 1.57, 11.22], [2.18, 3.08, 13.42], [0.0, 4.62, 13.42], [0.0, 0.0, 15.6], [2.18, 1.54, 15.6], [2.18, 3.08, 17.78], [0.0, 4.62, 17.78], [0.0, 0.0, 19.96], [2.18, 1.54, 19.96], [2.18, 3.08, 22.14], [0.0, 4.62, 22.14], [4.36, 0.06, 24.25], [2.18, 1.6, 24.35], [2.17, 3.12, 26.55], [4.36, 4.65, 26.7], [4.35, 0.39, 27.99], [2.17, 1.61, 28.79], [4.35, 6.65, 7.45], [2.18, 7.9, 6.64], [2.18, 9.22, 8.97], [0.0, 10.77, 9.11], [4.36, 6.19, 11.27], [2.18, 7.74, 11.22], [2.18, 9.25, 13.42], [0.0, 10.79, 13.42], [0.0, 6.17, 15.6], [2.18, 7.71, 15.6], [2.18, 9.25, 17.78], [0.0, 10.79, 17.78], [0.0, 6.17, 19.96], [2.18, 7.71, 19.96], [2.18, 9.25, 22.14], [0.0, 10.79, 22.14], [4.36, 6.1, 24.4], [2.18, 7.64, 24.27], [2.18, 9.21, 26.4], [4.36, 10.73, 26.33], [4.36, 6.43, 28.8], [2.18, 7.9, 28.62], [2.18, 12.08, 49.25], [0.0, 10.03, 49.36], [0.01, 10.03, 46.41], [2.18, 12.08, 46.37], [2.18, 12.09, 43.44], [0.0, 10.03, 43.44], [0.0, 10.03, 40.49], [2.18, 12.09, 40.49], [2.18, 12.09, 37.54], [0.0, 10.03, 37.54], [0.0, 10.05, 34.58], [2.18, 12.07, 34.65], [2.18, 12.09, 31.71], [0.0, 10.08, 31.67], [2.18, 7.97, 49.25], [0.0, 5.92, 49.36], [0.01, 5.92, 46.41], [2.18, 7.97, 46.37], [2.18, 7.98, 43.44], [0.0, 5.92, 43.44], [0.0, 5.92, 40.49], [2.18, 7.98, 40.49], [2.18, 7.98, 37.54], [0.0, 5.92, 37.54], [0.0, 5.9, 34.58], [2.18, 7.93, 34.57], [2.18, 8.11, 31.65], [4.36, 5.79, 31.26], [2.18, 3.86, 49.25], [0.0, 1.81, 49.36], [0.01, 1.81, 46.41], [2.18, 3.86, 46.37], [2.18, 3.87, 43.44], [0.0, 1.81, 43.44], [0.0, 1.81, 40.49], [2.18, 3.87, 40.49], [2.18, 3.87, 37.54], [0.0, 1.81, 37.54], [0.0, 1.8, 34.64], [2.18, 3.91, 34.55], [2.18, 3.67, 31.57], [4.36, 1.77, 31.83]], "relaxed_positions_A": [[4.35, 0.49, 7.45], [2.18, 1.73, 6.64], [2.18, 3.06, 8.97], [0.0, 4.61, 9.11], [4.36, 0.02, 11.27], [2.18, 1.57, 11.22], [2.18, 3.08, 13.42], [0.0, 4.62, 13.42], [0.0, 0.0, 15.6], [2.18, 1.54, 15.6], [2.18, 3.08, 17.78], [0.0, 4.62, 17.78], [0.0, 0.0, 19.96], [2.18, 1.54, 19.96], [2.18, 3.08, 22.14], [0.0, 4.62, 22.14], [4.36, 0.05, 24.26], [2.18, 1.58, 24.33], [2.18, 3.11, 26.53], [4.36, 4.65, 26.68], [4.35, 0.37, 28.09], [2.17, 1.65, 28.8], [4.35, 6.65, 7.45], [2.18, 7.9, 6.64], [2.18, 9.22, 8.97], [0.0, 10.77, 9.11], [4.36, 6.19, 11.27], [2.18, 7.74, 11.22], [2.18, 9.25, 13.42], [0.0, 10.79, 13.42], [0.0, 6.17, 15.6], [2.18, 7.71, 15.6], [2.18, 9.25, 17.78], [0.0, 10.79, 17.78], [0.0, 6.17, 19.96], [2.18, 7.71, 19.96], [2.18, 9.25, 22.14], [0.0, 10.79, 22.14], [4.36, 6.11, 24.39], [2.18, 7.65, 24.28], [2.18, 9.22, 26.41], [4.36, 10.74, 26.37], [4.36, 6.41, 28.79], [2.18, 7.89, 28.63], [2.18, 12.08, 49.26], [0.0, 10.02, 49.38], [0.0, 10.02, 46.43], [2.18, 12.08, 46.38], [2.18, 12.08, 43.46], [0.0, 10.02, 43.46], [0.0, 10.02, 40.51], [2.18, 12.08, 40.51], [2.18, 12.08, 37.55], [0.0, 10.02, 37.55], [0.0, 10.04, 34.6], [2.18, 12.07, 34.67], [2.18, 12.09, 31.76], [0.0, 10.09, 31.68], [2.18, 7.97, 49.26], [0.0, 5.91, 49.38], [0.0, 5.91, 46.43], [2.18, 7.97, 46.38], [2.18, 7.97, 43.46], [0.0, 5.91, 43.46], [0.0, 5.91, 40.51], [2.18, 7.97, 40.51], [2.18, 7.97, 37.55], [0.0, 5.91, 37.55], [0.0, 5.9, 34.59], [2.18, 7.93, 34.57], [2.18, 8.12, 31.67], [4.36, 5.78, 31.25], [2.18, 3.86, 49.26], [0.0, 1.8, 49.38], [0.0, 1.8, 46.43], [2.18, 3.86, 46.38], [2.18, 3.86, 43.46], [0.0, 1.8, 43.46], [0.0, 1.8, 40.51], [2.18, 3.86, 40.51], [2.18, 3.86, 37.55], [0.0, 1.8, 37.55], [0.0, 1.8, 34.66], [2.18, 3.9, 34.56], [2.18, 3.66, 31.58], [4.36, 1.76, 31.85]], "largest_force_eV_per_A": 0.053}, "run_times": ["structure search with the learned potential PET-MAD and D3 (86 atoms): 91 s on 16 vCPUs (Intel Xeon).", "r²SCAN+rVV10 potentials and edges of a bulk crystal in our DFT code, 2 runs (2 atoms): 8 to 9 s each on 16 vCPUs (AMD EPYC).", "HSE06 band edges of a bulk crystal in our DFT code, 2 runs (2 atoms): 5 to 15 s each on 16 vCPUs (AMD EPYC).", "r²SCAN+rVV10 relaxation of a slab in our DFT code, 3 runs (42 to 86 atoms): 17 to 185 s each on 16 vCPUs (AMD EPYC, Intel Xeon).", "r²SCAN+rVV10 single point of a slab in our DFT code, 3 runs (42 to 86 atoms): 24 to 70 s each on 16 vCPUs (AMD EPYC, Intel Xeon)."]}